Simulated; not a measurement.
{"formula": "Cu6GeNbS8", "space_group": "P6_3mc", "property": "Bader charges", "method": {"name": "r²SCAN, with Bader's analysis of the density", "program": "our DFT code", "known_error": "In our tests on over 100 crystals, our DFT code's and VASP's mean charges of an element differed by 0.01 e in the median, and by about 0.3 e at most, in perchlorates, where our DFT code's match a calculation with all the electrons."}, "notes": ["A Bader charge is not an oxidation state: in a salt it's usually smaller, and in an alloy it also counts how the atoms share the space.", "Our own script averages the atoms' charges, and gives any maximum of the density on a bond between two like atoms of a non-metal or metalloid to those atoms.", "Electrons between the atoms, as in an electride, count as an atom's unless the density has a maximum there."], "values": {"mean_charges_e": {"Cu": 0.54, "Ge": 1.32, "Nb": 1.72, "S": -0.79}, "mean_basin_volumes_Å3": {"Cu": 13.6, "Ge": 13.6, "Nb": 12.5, "S": 24.4}}, "structure": {"cell": {"a": 7.506, "c": 12.412}, "sites": [["Cu", "6c", 0.1598, 0.8402, 0], ["Cu", "6c", 0.4954, 0.5046, 0.2459], ["Ge", "2a", 0, 0, 0.2468], ["Nb", "2b", "1/3", "2/3", 0.8743], ["S", "2a", 0, 0, 0.4285], ["S", "2b", "1/3", "2/3", 0.6882], ["S", "6c", 0.1645, 0.8355, 0.183], ["S", "6c", 0.5008, 0.4992, 0.9356]], "relaxed_in": "r²SCAN", "starting_structure": "a guess, made by putting other elements into another crystal's structure, and relaxing or resizing it with learned potentials"}, "ground_state": {"method": "r²SCAN", "program": "our DFT code", "energy_above_hull_meV_per_atom": 21, "magnetic_order": "none"}, "notes_on_the_results": {"notes": ["The remaining notes are on the crystal's structure and ground state.", "The ground state's Fermi level lies about 0.3 eV below a gap of about 1.0 eV, with 2 holes between them for every 32 atoms."]}, "run_times": {"this_property": ["Our DFT code, r²SCAN single point with Bader charges (32 atoms, 196 k-points): 54 s on 16 vCPUs (AMD EPYC)."]}}